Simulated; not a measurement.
{"reaction": "HfCl4 + SiH4 → Hf(SiH3)Cl3 + HCl", "what": "Silylation in the gas: the SiH3 of SiH4 takes the place of Cl on Hf, and that leaves with its H.", "about": "One reaction of two uncharged molecules in the gas. The first is a precursor for atomic layer or chemical vapour deposition, a fragment of one or the product of its earlier exchanges, and the other a co-reactant, etchant, by-product or radical that it may meet. Such reactions run where doses overlap, and are only analogues of those on a surface. The reaction was listed by rule, so the same pair may react faster in another way, and its molecules may never have been made. Each is taken as a monomer, though some, such as BH3 and many of Al's, dimerise. Formulas show which atoms are joined, and no multiple bonds.", "method": {"program": "PySCF 2.15.1, in Gaussian basis sets with density fitting. Elements beyond Kr have scalar-relativistic core potentials, and lighter ones no relativity.", "search": "The learned potential OrbMol-v2 searched each molecule's shapes, conformers and spins. It sought the path from random guesses with the bonds half made, and by drawing the free molecules together, and followed each saddle down on both sides. Isomers of one complex are taken to interconvert freely.", "structures": "The lowest few forms of each molecule and the lowest path's saddles were relaxed in ωB97X-D3(BJ), in def2-TZVP with def2-SVP on C and H. So were that path's intermediates, and the reactants' complex and the deepest one where the potential binds them by over 34 kJ/mol, in one whole spin. That functional also gave the harmonic vibrations (by finite differences), the dipoles, the Mayer bond orders and the Hirshfeld charges, whose free atoms are spherical, spin-restricted Hartree–Fock ones.", "energies": "Single points on those structures in def2-TZVPD, with no counterpoise correction. ωB97M-V is the main method, and each molecule has the spin that is lowest in it. Open shells are unrestricted, and so is a singlet saddle, pair's complex or molecule with a partly filled d shell, where ωB97X-D3(BJ) finds that lower. Those states were tested for stability only in that functional, from which the others start. The d⁰ molecules of Cr, Ru and Os were tested too, unless a doubt says otherwise, but are taken as open shells only where all four functionals prefer that by 8 kJ/mol or more, since exact exchange favours it. Other singlet molecules are restricted and untested. r²SCAN has no exact exchange, and usually puts barriers too low. Spin–orbit coupling is left out, but for the levels of free O, OH and halogen atoms, which are from separate first-order PBE0 runs in our DFT code.", "CCSD(T)": "On restricted Hartree–Fock orbitals with a frozen core, in def2-TZVPP, plus MP2's change on going to def2-QZVPP. It isn't extrapolated to a complete basis. Transition metals' outer s and p shells, and the d shells of Ga to Br and In to I, are correlated in these valence bases with no counterpoise correction, which overbinds their saddles and complexes (by up to 26 kJ/mol, or 39%, in a few tests in MP2).", "thermal_terms": "Ideal gases at 1 bar, of rigid rotors with unscaled harmonic vibrations, each in one conformer. The entropy of modes under about 100 cm⁻¹ is damped by Grimme's formula. All the methods share these terms.", "rates": "Transition-state theory from the free reactants over each saddle, with Eckart's tunnelling. That is in series with their meeting, as hard spheres 5 Å across, and with the products' parting, by detailed balance with such a meeting (or for a single product, with its falling apart at kT/h). They're forward rates, in the limit of high pressure, with any complex in a steady state. An error of 10 kJ/mol changes one eightfold at 300 °C. The shared entropies' error can be tenfold too, and isn't in the spread."}, "known_errors": ["Against measurements on small molecules, ωB97M-V missed three of our five marks. Its reaction enthalpies are off by 7 kJ/mol on average (8%) in 27 cases with no transition metal, which passed, and by 20 (24%) in 14 with one, which missed. Its 16 rates of abstraction are off threefold on average, which passed. Its 12 other rates are off twentyfold, and their changes between like cases by 106%, which missed. The worst are its only two of transition metals: Ti(NMe2)4 with NH3 is ten million times too slow, for no known reason, and Fe(CO)4 with H2, which changes spin, 20,000 times too fast. Its 20 activation energies are off by 7 kJ/mol (42%), which missed. In that order CCSD(T), which lacks that Ti case, is off by 6%, 16%, elevenfold, eightfold and 21%. Four more cases have no calculated rate. Nearly all the rates are of silanes and germanes, and none is of Mo, W, Ru, Rh or Ir, nor of an exchange between centres, a silylation, an addition to an oxo or a transfer of O.", "In 47 random cases with a rate, most of them small, a separate search from other random starts gave one over ten times higher in 1 (2%), by 300,000 times, and over ten times lower in 2.", "DFT refines only the potential's lowest saddle for a stage, unless that fails. "], "molecules": {"HfCl4": {"spin": "singlet", "reacting_bonds": ["Hf–Cl 2.31 Å, order 1.17"], "charges_e": ["Hf +0.66"], "dipole_D": 0.0, "symmetry_number": 12}, "SiH4": {"spin": "singlet", "reacting_bonds": ["H–Si 1.48 Å, order 0.96"], "dipole_D": 0.0, "symmetry_number": 12}, "Hf(SiH3)Cl3": {"spin": "singlet", "reacting_bonds": ["Hf–Si 2.69 Å, order 0.97"], "charges_e": ["Hf +0.60"], "dipole_D": 0.53, "symmetry_number": 3}, "HCl": {"spin": "singlet", "reacting_bonds": ["H–Cl 1.28 Å, order 0.99"], "dipole_D": 1.26, "symmetry_number": 1}}, "reaction_enthalpy_at_298_K_kJ_mol": {"ωB97M-V": 201.7, "PW6B95-D3(BJ)": 198.3, "PBE0-D3(BJ)": 190.7, "r²SCAN-D4": 203.3, "CCSD(T)": 201.0, "range": "12.6 kJ/mol, 6% of their mean size", "signs": "agree"}, "of_which_zero_point_kJ_mol": -4.6, "reaction_entropy_at_298_K_J_mol_K": 23.4, "ωB97M-V_reaction_free_energy_at_1_bar_kJ_mol": {"100 °C": 193.4, "200 °C": 191.5, "300 °C": 189.4, "400 °C": 187.3}, "paths": [{"whole_spin": "singlet", "tries": 192, "path": "The lowest found. A lower one may exist.", "stages": [{"saddle_between": "the reactants' complex and the products' complex, by descents in DFT", "imaginary_mode_cm-1": "400i", "enthalpy_over_the_free_reactants_at_298_K_kJ_mol": {"ωB97M-V": 203.3, "PW6B95-D3(BJ)": 194.1, "PBE0-D3(BJ)": 179.0, "r²SCAN-D4": 186.8, "CCSD(T)": 204.8, "range": "25.8 kJ/mol, 13% of their mean size", "signs": "agree"}, "of_which_zero_point_kJ_mol": -3.0, "entropy_at_298_K_J_mol_K": -122.2, "parting": ["Hf–Cl 2.67 Å, order 0.47", "H–Si 2.09 Å, order 0.17"], "forming": ["Hf–Si 2.79 Å, order 0.77", "H–Cl 1.38 Å, order 0.67"], "charge_on_the_first_reactants_atoms_e": 0.01, "structure_Å": "Hf 0.00 0.00 0.00; Cl 0.26 2.21 0.68; Cl -2.62 0.47 -0.24; Cl 1.97 -0.98 0.76; Cl 0.04 -0.52 -2.27; Si -1.08 -1.85 1.79; H -0.59 -3.17 1.31; H -0.45 -1.51 3.09; H -2.55 -1.99 2.03; H -2.18 -0.51 0.63"}]}], "rates": {"°C": [100, 200, 300, 400], "log10_rate_constant_cm3_per_molecule_and_s": {"ωB97M-V": [-41.2, -35.0, -31.0, -28.1], "PW6B95-D3(BJ)": [-40.2, -34.3, -30.3, -27.5], "PBE0-D3(BJ)": [-37.9, -32.4, -28.8, -26.2], "r²SCAN-D4": [-39.0, -33.2, -29.5, -26.8], "CCSD(T)": [-41.4, -35.2, -31.1, -28.2], "range": [3.5, 2.8, 2.3, 2.0]}, "ωB97M-V_log10_chance_per_collision": [-31.9, -25.7, -21.7, -18.8], "ωB97M-V_limited_at_300_°C_by": "a saddle", "ωB97M-V_tunnelling_factor_at_the_highest_saddle": [1.1, 1.1, 1.0, 1.0]}, "run_times": ["search over shapes, conformers and spins, with the learned potential OrbMol-v2, 4 runs (2 to 8 atoms): 10 to 19 s each on 4 vCPUs (AMD EPYC, Intel Xeon).", "ωB97X-D3(BJ) relaxations and vibrations, and single points in four functionals, in PySCF, 2 runs (5 to 8 atoms): 181 to 225 s each on 8 vCPUs (AMD EPYC).", "ωB97X-D3(BJ) relaxations and vibrations, and single points in four functionals, in PySCF, 2 runs (2 to 5 atoms): 8 to 24 s each on 4 vCPUs (AMD EPYC).", "search for a reaction's path, with the learned potential OrbMol-v2, 2 runs (10 atoms): 210 to 314 s each on 16 vCPUs (AMD EPYC, Intel Xeon).", "ωB97X-D3(BJ) saddle search and vibrations, and single points in four functionals, in PySCF (10 atoms): 1,695 s on 8 vCPUs (Intel Xeon).", "CCSD(T) in a triple-zeta basis, and MP2 in that and a quadruple-zeta one, in PySCF (10 atoms): 1,333 s on 16 vCPUs (AMD EPYC).", "CCSD(T) in a triple-zeta basis, and MP2 in that and a quadruple-zeta one, in PySCF, 2 runs (5 to 8 atoms): 256 to 501 s each on 8 vCPUs (AMD EPYC).", "CCSD(T) in a triple-zeta basis, and MP2 in that and a quadruple-zeta one, in PySCF, 2 runs (2 to 5 atoms): 4 to 38 s each on 4 vCPUs (AMD EPYC)."]}